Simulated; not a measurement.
{"material": "amorphous Si₇₅Ta₁₆La₉ oxide", "family": "silicate, aluminate and oxynitride glasses", "design": {"Al": 0, "Mg": 0, "Sr": 0, "La": 9, "Y": 0, "Sc": 0, "Ta": 16, "Ti": 0, "nitrogen": 0}, "nominal_atomic_percent": {"Si": 24.71, "Ta": 5.27, "La": 2.96, "O": 67.05}, "method": "One small cell of this glass, which a learned potential quenched from the melt. r²SCAN in the DFT code relaxed the atoms without spin, in a cell whose volume the potential had set, and HSE06 was run on the result. A gap lies between a cell's highest filled and lowest empty levels at Γ, so tail and defect states count. The formation energy is from the elements' crystals and O₂ and N₂ molecules, with no correction. The quench is many orders of magnitude faster than any real melt's, and the glass has no hydrogen or pores, so a deposited film may be denser or lighter. This composition may crystallise or unmix when it is really melted.", "check_against_measurements": "None of these values has been checked against measurements.", "atoms_in_the_cell": {"La": 2, "O": 53, "Si": 20, "Ta": 4}, "shows_crystalline_order": false, "formation_energy_ev_per_atom": -2.993, "r2scan_gap_ev": 4.41, "hse06_gap_ev": 5.812, "relaxation": {"converged": true, "steps": 7, "energy_change_ev": -0.11, "largest_force_left_ev_per_angstrom": 0.038}, "structure_from_the_learned_potential": {"cubic_cell_side_angstrom": 10.709, "positions_angstrom": {"La": [[1.515, 6.779, 9.92], [1.19, 0.022, 8.7]], "O": [[3.323, 10.312, 1.229], [9.038, 3.423, 5.912], [10.471, 4.433, 7.857], [6.253, 7.783, 4.312], [5.847, 9.265, 7.762], [2.476, 6.054, 1.569], [1.837, 4.316, 5.745], [2.858, 1.648, 9.894], [1.758, 4.107, 9.65], [8.809, 1.968, 0.936], [4.095, 9.059, 3.304], [0.331, 2.351, 4.342], [5.353, 2.799, 9.965], [1.908, 6.499, 4.151], [10.498, 9.653, 7.323], [8.363, 6.584, 3.193], [3.956, 5.824, 5.659], [8.55, 2.444, 8.241], [10.523, 10.626, 4.881], [5.112, 8.487, 10.657], [9.268, 8.939, 2.261], [3.342, 4.445, 3.472], [8.407, 0.393, 6.534], [7.843, 4.986, 7.781], [2.59, 5.917, 7.932], [0.517, 1.927, 10.674], [8.865, 8.797, 5.262], [5.302, 6.02, 7.87], [0.09, 6.528, 2.205], [6.132, 1.518, 7.6], [6.766, 3.457, 1.425], [1.754, 8.518, 2.388], [10.417, 7.888, 10.577], [6.525, 5.152, 10.059], [9.142, 4.572, 1.583], [2.322, 3.321, 1.348], [4.972, 9.95, 5.467], [7.659, 10.703, 9.052], [2.632, 9.009, 9.807], [3.695, 8.104, 7.0], [2.094, 0.206, 3.574], [4.55, 4.65, 1.012], [4.923, 0.024, 9.845], [10.062, 10.402, 0.108], [3.549, 3.045, 7.719], [8.535, 2.819, 3.419], [7.241, 7.396, 8.883], [6.745, 9.923, 3.351], [1.076, 2.062, 7.61], [7.899, 8.88, 0.205], [10.676, 0.787, 2.341], [10.169, 4.789, 3.999], [3.605, 0.079, 7.582]], "Si": [[10.157, 1.115, 0.876], [2.748, 5.236, 4.775], [8.284, 3.199, 1.849], [2.799, 9.755, 2.661], [9.711, 3.302, 4.465], [8.989, 3.845, 7.488], [1.91, 2.779, 10.576], [0.581, 0.822, 3.817], [7.703, 1.085, 7.846], [5.822, 4.005, 0.23], [1.566, 6.945, 2.657], [3.213, 4.578, 1.873], [9.582, 10.053, 6.078], [9.45, 8.933, 0.615], [9.58, 5.628, 2.745], [6.753, 5.876, 8.618], [4.49, 9.544, 6.959], [3.936, 9.636, 10.578], [3.922, 6.477, 7.147], [5.467, 9.202, 4.122]], "Ta": [[8.022, 8.429, 3.642], [4.51, 1.704, 8.634], [1.656, 3.788, 7.59], [6.614, 9.105, 9.528]]}}, "structure_relaxed_by_dft": {"cubic_cell_side_angstrom": 10.709, "positions_angstrom": {"La": [[1.566, 6.798, 9.906], [1.2, 0.007, 8.69]], "O": [[3.305, 10.28, 1.235], [8.991, 3.399, 5.903], [10.47, 4.396, 7.82], [6.261, 7.796, 4.336], [5.809, 9.224, 7.813], [2.452, 6.038, 1.572], [1.894, 4.284, 5.747], [2.848, 1.637, 9.882], [1.756, 4.084, 9.623], [8.796, 2.007, 0.884], [4.099, 9.072, 3.328], [0.302, 2.339, 4.366], [5.32, 2.823, 9.957], [1.921, 6.463, 4.165], [10.507, 9.668, 7.301], [8.337, 6.584, 3.223], [3.985, 5.835, 5.654], [8.542, 2.446, 8.242], [10.482, 10.607, 4.841], [5.128, 8.487, 10.683], [9.291, 8.952, 2.28], [3.373, 4.441, 3.464], [8.412, 0.424, 6.522], [7.843, 4.994, 7.768], [2.612, 5.934, 7.943], [0.514, 1.953, 10.664], [8.822, 8.802, 5.302], [5.307, 6.058, 7.871], [0.066, 6.531, 2.241], [6.135, 1.514, 7.621], [6.743, 3.46, 1.42], [1.767, 8.492, 2.414], [10.467, 7.926, 10.596], [6.537, 5.139, 10.039], [9.11, 4.591, 1.593], [2.338, 3.321, 1.331], [5.011, 9.969, 5.489], [7.692, 10.677, 9.028], [2.66, 8.986, 9.801], [3.688, 8.115, 6.957], [2.068, 0.194, 3.57], [4.547, 4.686, 0.989], [4.932, 0.029, 9.858], [10.065, 10.426, 0.107], [3.538, 3.025, 7.744], [8.53, 2.798, 3.388], [7.273, 7.389, 8.913], [6.757, 9.915, 3.355], [1.072, 2.048, 7.536], [7.922, 8.885, 0.215], [10.664, 0.851, 2.328], [10.127, 4.773, 4.008], [3.604, 0.078, 7.583]], "Si": [[10.146, 1.149, 0.86], [2.79, 5.217, 4.78], [8.269, 3.206, 1.833], [2.799, 9.744, 2.674], [9.676, 3.282, 4.462], [8.972, 3.839, 7.473], [1.922, 2.771, 10.566], [0.564, 0.827, 3.813], [7.705, 1.08, 7.849], [5.812, 4.012, 0.215], [1.555, 6.923, 2.679], [3.222, 4.575, 1.866], [9.567, 10.068, 6.074], [9.47, 8.953, 0.634], [9.545, 5.63, 2.769], [6.755, 5.888, 8.605], [4.495, 9.545, 6.962], [3.953, 9.631, 10.585], [3.927, 6.497, 7.138], [5.483, 9.214, 4.144]], "Ta": [[8.017, 8.434, 3.665], [4.517, 1.693, 8.631], [1.653, 3.758, 7.586], [6.618, 9.097, 9.542]]}}, "run_times": ["a learned potential's quench at 7 K/ps in LAMMPS, 4 melts to a run, 4 runs (398 to 400 atoms): 2,519 to 2,548 s each on 4 vCPUs (Intel Xeon).", "a learned potential's quench of 6 small cells in LAMMPS (79 atoms): 148 s on 4 vCPUs (Intel Xeon).", "r²SCAN relaxation, 6 runs (79 to 82 atoms): 47 to 91 s each on 16 vCPUs (AMD EPYC, Intel Xeon).", "r²SCAN single point, 6 runs (79 to 82 atoms): 8 to 14 s each on 16 vCPUs (AMD EPYC, Intel Xeon).", "HSE06 single point, 6 runs (79 to 82 atoms): 11 to 41 s each on 16 vCPUs (AMD EPYC, Intel Xeon)."]}